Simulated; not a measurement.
{"property": "structure and energy of a dislocation's core", "host": "AlP", "host_structure": "zinc-blende", "dislocation": "Lomer edge dislocation", "burgers_vector": "1/2⟨110⟩, 3.87 Å long", "line": "⟨110⟩", "glide_plane": "{001}", "form": "5/7 ring (rings as seen along the line)", "series": "The Lomer edge dislocation by host and by form, and the dislocations of AlP.", "cell": "A periodic cell of 280 atoms, 7.7 Å long along the line, has two straight dislocations of opposite sign. Each lies 19 Å from the nearest other, and the cell was strained to cancel its mean stress, except along the line. The two cores are chemically unlike, and can carry opposite charges, which shifts each one's electrostatic potential.", "method": "Plane-wave PAW DFT, at 0 K, with no vibrations or spin–orbit coupling. Every run has a cutoff of 330 eV (the middle of its fade, and below the program's default for many elements) and Gaussian smearing of 0.01 eV. r²SCAN relaxed the structures, at its own lattice. The values in HSE06 and a dielectric-dependent r²SCAN hybrid (13.6% exact exchange, which is 1/ε∞ in r²SCAN) are single points on those. Each supercell's energy follows the DFT code's search for lower electronic states, magnetic ones included. Forces are under 0.005 eV/Å on a 1×1×2 k-mesh that is shifted by a quarter step. The final energies and bands are on Γ-centred meshes, of 1×1×6 in r²SCAN, and 1×1×4 in HSE06 and the dielectric-dependent r²SCAN hybrid.", "search": "Classical potentials, fitted to other crystals of this sort or to this one, relaxed 2848 starts from elasticity, some after heating. DFT relaxed 3 of their low or well-known forms. The learned potential PET-MAD then relaxed 320 random leaps from the lowest, and DFT relaxed 3 of its other forms. Only neutral, stoichiometric cells of this period were tried.", "definition": "Energies are for each Å of one dislocation, as the mean of the two. The excess is over the same atoms in the perfect crystal, and depends on this cell. The core's energy is that less the array's anisotropic elastic energy, such that a lone dipole of width d along x has 2 E_core + 2 K ln(d/b). So it depends on the choice of b as the core's radius. The excess volume is the cell's over the crystal's for the same atoms, at the crystal's length along the line. Forms are compared by the core's energy, with r²SCAN's elastic energies in every method.", "known_errors": "This kind of calculation missed its check against measurements. Only 4 of 11 HSE06 level depths were within a factor of 1.5 (median error 61%), and those of partials in CdTe, ZnSe and GaN, which charge each other in these cells, were 680–850% too deep. r²SCAN matched 9 of 11 imaged forms, no better than guessing, missing AlN's edge and GaN's mixed core. Two spacings in CdTe were 1% and 11% too wide. Energies and bond lengths are unchecked. For the lowest forms of 12 partials and Lomer dislocations, a cell with 1.8 times the atoms changed the core's energy by 0.005 eV/Å (2%) on average, and the array's HSE06 gap by 0.05 eV (5%). Split and metallic cores can change several times as much. In 19 random cases, twice as many leaps from another seed found a lower form twice, by up to 0.015 eV/Å (4%), and once missed the first search's, by 0.07 eV/Å (12%). In 58 tests of r²SCAN, PBEsol and RPBE on small cells, these settings gave forces within 0.5% of those at 600 eV with the default cores.", "doubts": ["Some of these results are doubtful; see the notes after them."], "excess_energy_eV_per_ang": {"r²SCAN": 1.252, "HSE06": 1.229, "dielectric-dependent r²SCAN hybrid": 1.28}, "in_r²SCAN": {"core_energy_eV_per_ang": 0.389, "elastic_energy_eV_per_ang": 0.864, "prefactor_K_eV_per_ang": 0.559, "excess_volume_ang3_per_ang": 1.8, "crystal": {"lattice_ang": {"a": 5.478}, "stiffness_GPa": {"C11": 137, "C12": 67, "C44": 67}}}, "forms": {"energy_over_r²SCAN's_lowest_form_eV_per_ang": {"5/7 ring (rings as seen along the line)": {"r²SCAN": 0.0, "HSE06": 0.0, "dielectric-dependent r²SCAN hybrid": 0.0}, "Al core: another bonding, which relaxed from the start '6/8 ring'; P core: another bonding, which relaxed from the start '6/8 ring', split or spread over 7 Å (rings as seen along the line)": {"r²SCAN": 0.437, "HSE06": 0.438, "dielectric-dependent r²SCAN hybrid": 0.453}}, "agreement": "No method puts another form more than 0.005 eV/Å below r²SCAN's lowest.", "caution": "Some of these results are doubtful; see the notes after them.", "notes_on_the_results": {"caution": ["The forms' two cores ended from 19 to 24 Å apart along x. The elastic term makes up for that only roughly: one 60° core of Si differed by 0.06 eV/Å (18%) between 17 and 21 Å."]}}, "Kohn_Sham_levels": {"about": "In eV above the perfect crystal's valence edge, as the potential at the atoms farthest from the cores places it, and at the mesh's k-points. Each lowest_empty_level includes any fall that r²SCAN finds on a mesh with 3×3 points across the line, which catches valleys away from Γ. They include the shifts from the array's strain. Where has_gap is false, bands overlap or are partly filled. bands has up to four filled and four empty ones that reach into the gap (in a magnetic cell each is one spin's), each as its lowest and highest level, its filling, and at its end nearest mid-gap its shares within 2.3 bonds of the P core and the Al core (where an even spread gives 0.12).", "r²SCAN": {"crystal's_gap": 1.92, "highest_filled_level": 0.9, "lowest_empty_level": 1.68, "has_gap": true}, "HSE06": {"crystal's_gap": 2.28, "highest_filled_level": 0.94, "lowest_empty_level": 2.06, "has_gap": true, "bands": [[0.17, 0.42, 1.0, 0.01, 0.33], [0.17, 0.46, 1.0, 0.01, 0.31], [0.57, 0.85, 1.0, 0.0, 0.82], [0.85, 0.94, 1.0, 0.0, 0.78], [2.06, 2.82, 0.0, 0.33, 0.02], [2.14, 2.82, 0.0, 0.69, 0.0], [2.15, 2.88, 0.0, 0.19, 0.03], [2.16, 2.88, 0.0, 0.44, 0.01]]}, "dielectric-dependent r²SCAN hybrid": {"crystal's_gap": 2.58, "highest_filled_level": 0.97, "lowest_empty_level": 2.34, "has_gap": true}}, "structure_in_r²SCAN": {"about": "z is along the line, and y normal to {001}. The atoms nearest to a core are given as element, x, y and z in Å from its middle, and Löwdin charge in e (less the cell's mean). Atoms count as bonded within 1.2 times the crystal's bond, and like ones that share no unlike neighbour within 1.22 times their covalent radii's sum and 1.4 bonds (1.5 if both lack a neighbour). A core is named after the element of most of its oddly bonded atoms.", "cell_ang": [[19.2, -19.44, -1.94], [19.2, 19.44, 1.94], [0.0, 0.0, 7.75]], "P core": {"period_ang": 3.87, "in_7.75_ang_of_line": {"rings_of_3_4_5_or_7_atoms": {"5": 4, "7": 4}, "atoms_without_their_four_usual_neighbours": {"P bonded to 3 Al and 1 P": 4}}, "shortest_and_longest_bonds_ang": {"Al–P": [2.27, 2.54], "P–P": [2.24, 2.24]}, "least_and_greatest_bond_angle_deg": [93, 128], "least_and_greatest_Voronoi_volume_percent_over_the_crystal's": [-10.6, 16.0], "atoms": ["P 1.12 0.70 3.87 -0.19", "P 1.12 0.70 0.00 -0.19", "P -1.12 0.70 3.87 -0.19", "P -1.12 0.70 0.00 -0.19", "Al 1.64 2.01 1.94 0.37", "Al 1.64 2.01 5.81 0.37", "Al -1.64 2.01 1.94 0.37", "Al -1.64 2.01 5.81 0.37", "Al 2.57 -1.17 0.00 0.38", "Al 2.57 -1.17 3.87 0.38", "Al -2.57 -1.17 0.00 0.38", "Al -2.57 -1.17 3.87 0.38", "P 2.18 -2.53 1.94 -0.39", "P 2.18 -2.53 5.81 -0.39", "P -2.18 -2.53 1.94 -0.39", "P -2.18 -2.53 5.81 -0.39", "P 0.00 3.57 5.81 -0.39", "P 0.00 3.57 1.94 -0.39", "Al 0.00 -3.83 1.94 0.40", "Al 0.00 -3.83 5.81 0.40"]}, "Al core": {"period_ang": 3.87, "in_7.75_ang_of_line": {"rings_of_3_4_5_or_7_atoms": {"5": 4, "7": 4}, "atoms_without_their_four_usual_neighbours": {"Al bonded to 1 Al and 3 P": 4}}, "shortest_and_longest_bonds_ang": {"Al–P": [2.28, 2.61], "Al–Al": [2.54, 2.54]}, "least_and_greatest_bond_angle_deg": [99, 132], "least_and_greatest_Voronoi_volume_percent_over_the_crystal's": [-10.2, 23.5], "electron's_potential_energy_around_it_over_the_far_atoms'_eV": 0.2, "atoms": ["Al -1.27 -1.70 3.87 0.16", "Al -1.27 -1.70 0.00 0.16", "Al 1.27 -1.70 3.87 0.16", "Al 1.27 -1.70 0.00 0.16", "P 0.00 2.47 1.94 -0.38", "P 0.00 2.47 5.81 -0.38", "Al -2.35 1.33 5.81 0.40", "Al -2.35 1.33 1.94 0.40", "Al 2.35 1.33 5.81 0.40", "Al 2.35 1.33 1.94 0.40", "P -2.83 0.04 0.00 -0.37", "P -2.83 0.04 3.87 -0.37", "P 2.84 0.04 0.00 -0.37", "P 2.84 0.04 3.87 -0.37", "P -1.80 -2.95 5.81 -0.38", "P -1.80 -2.95 1.94 -0.38", "P 1.80 -2.95 5.81 -0.38", "P 1.80 -2.95 1.94 -0.38", "Al 0.00 3.95 0.00 0.37", "Al 0.00 3.95 3.87 0.37", "Al 0.00 -4.37 5.81 0.38", "Al 0.00 -4.37 1.94 0.38"]}}, "notes_on_the_results": {"doubts": ["So whatever happens over about 5 Å from a core may owe more to the cell than to a lone dislocation."]}, "run_times": ["r²SCAN relaxations of a clean dipole's atoms and cell, in the DFT code, 5 runs (280 atoms): 331 to 2,010 s each on 16 vCPUs (AMD EPYC).", "r²SCAN band edges of a clean dipole, in the DFT code, 2 runs (280 atoms): 31 to 46 s each on 16 vCPUs (AMD EPYC).", "r²SCAN band edges of a clean dipole, in the DFT code (280 atoms): 21 s on one H200.", "r²SCAN single point of a clean dipole, with a search for lower electronic states, in the DFT code (280 atoms): 219 s on 16 vCPUs (AMD EPYC).", "HSE06 single point of a clean dipole, with a search for lower electronic states, in the DFT code (280 atoms): 25 s on one H200.", "dielectric-dependent r²SCAN hybrid single point of a clean dipole, with a search for lower electronic states, in the DFT code (280 atoms): 42 s on one H200.", "a search for other forms of the cores, with the learned potential PET-MAD, 2 runs (280 atoms): 589 to 665 s each on 16 vCPUs (AMD EPYC).", "r²SCAN single point of the perfect supercell, with a search for lower electronic states, in the DFT code (280 atoms): 132 s on 16 vCPUs (AMD EPYC).", "HSE06 single point of the perfect supercell, with a search for lower electronic states, in the DFT code (280 atoms): 20 s on one H200.", "dielectric-dependent r²SCAN hybrid single point of the perfect supercell, with a search for lower electronic states, in the DFT code (280 atoms): 31 s on one H200."]}